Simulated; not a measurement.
{"series": "Reactions of WBr5 in the gas: abstraction at W–Br", "what_changes": "the other molecule", "about": "These values are gathered from the members' own records, and the series may have further members that aren't given here. A pair of members is compared in the methods that have both. The methods disagree on it if two put it in opposite orders, each by more than any stated margin, and it's otherwise too close to tell if one is within that margin. Signs are counted likewise. A percentage is null where the mean size is within the margin. Agreement between methods doesn't show that they're right.", "quantities": [{"quantity": "the reaction's enthalpy at 298 K, in kJ/mol", "methods_and_checks": ["Single points in def2-TZVPD in PySCF, on ωB97X-D3(BJ) structures (or in a few cases ωB97X-V's) that the learned potential OrbMol-v2 proposed, with harmonic thermal terms. Each is one reaction of free molecules in the gas, which was listed by rule, and the pair may react faster in another way. Against measurements on small molecules, ωB97M-V missed three of our five marks. Its reaction enthalpies are off by 7 kJ/mol on average (8%) in 27 cases with no transition metal, which passed, and by 20 (24%) in 14 with one, which missed. Its 16 rates of abstraction are off threefold on average, which passed. Its 12 other rates are off twentyfold, and their changes between like cases by 106%, which missed. The worst are its only two of transition metals: Ti(NMe2)4 with NH3 is ten million times too slow, for no known reason, and Fe(CO)4 with H2, which changes spin, 20,000 times too fast. Its 20 activation energies are off by 7 kJ/mol (42%), which missed. In that order CCSD(T), which lacks that Ti case, is off by 6%, 16%, elevenfold, eightfold and 21%. Four more cases have no calculated rate. Nearly all the rates are of silanes and germanes, and none is of Mo, W, Ru, Rh or Ir, nor of an exchange between centres, a silylation, an addition to an oxo or a transfer of O."], "members": [{"member": "WBr5 + CH3 → WBr4 + CH3Br (WBr4 as a triplet)", "note": "Its own record has doubts.", "ωB97M-V": -130.0, "PW6B95-D3(BJ)": -108.4, "PBE0-D3(BJ)": -109.0, "r²SCAN-D4": -87.0}, {"member": "WBr5 + GeH3 → WBr4 + GeH3Br (WBr4 as a triplet)", "note": "Its own record has doubts.", "ωB97M-V": -182.5, "PW6B95-D3(BJ)": -162.8, "PBE0-D3(BJ)": -164.3, "r²SCAN-D4": -152.4}, {"member": "WBr5 + H → WBr4 + HBr (WBr4 as a triplet)", "note": "Its own record has doubts.", "ωB97M-V": -198.2, "PW6B95-D3(BJ)": -174.4, "PBE0-D3(BJ)": -173.0, "r²SCAN-D4": -170.1}, {"member": "WBr5 + SiCl3 → WBr4 + SiBrCl3 (WBr4 as a triplet)", "note": "Its own record has doubts.", "ωB97M-V": -223.4, "PW6B95-D3(BJ)": -189.3, "PBE0-D3(BJ)": -191.1, "r²SCAN-D4": -179.2}, {"member": "WBr5 + SiH3 → WBr4 + SiH3Br (WBr4 as a triplet)", "note": "Its own record has doubts.", "ωB97M-V": -225.2, "PW6B95-D3(BJ)": -197.6, "PBE0-D3(BJ)": -195.9, "r²SCAN-D4": -184.1}], "agreement": {"margin": 4.0, "all methods": {"on_each_member's_sign": {"agree": 5, "disagree": 0}, "on_each_pair's_order": {"agree": 9, "disagree": 0, "too_close_to_tell": 1}}, "PW6B95-D3(BJ) against ωB97M-V": {"on_each_member's_sign": {"agree": 5, "disagree": 0}, "on_each_pair's_order": {"agree": 9, "disagree": 0, "too_close_to_tell": 1}, "mean_difference": 25.4, "mean_absolute_difference_as_percent_of_the_mean_size": 13.2, "mean_absolute_difference_in_changes_between_members_as_percent_of_their_mean_size": 15.0}, "PBE0-D3(BJ) against ωB97M-V": {"on_each_member's_sign": {"agree": 5, "disagree": 0}, "on_each_pair's_order": {"agree": 9, "disagree": 0, "too_close_to_tell": 1}, "mean_difference": 25.2, "mean_absolute_difference_as_percent_of_the_mean_size": 13.1, "mean_absolute_difference_in_changes_between_members_as_percent_of_their_mean_size": 15.8}, "r²SCAN-D4 against ωB97M-V": {"on_each_member's_sign": {"agree": 5, "disagree": 0}, "on_each_pair's_order": {"agree": 9, "disagree": 0, "too_close_to_tell": 1}, "mean_difference": 37.3, "mean_absolute_difference_as_percent_of_the_mean_size": 19.4, "mean_absolute_difference_in_changes_between_members_as_percent_of_their_mean_size": 19.5}}}]}